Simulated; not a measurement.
{"material": "Fm-3m VH₂(111) on C2/c Y₂MoO₆(110)", "family": "metals on semiconductors and insulators", "design": {"substrate": "Y2MoO6", "film": "VH2", "fit": 1}, "method": "One abrupt interface between two stoichiometric slabs in vacuum, at 0 K, with the film strained to the substrate. Indices are on the axes of each space group's standard setting. Each crystal was relaxed beforehand in r²SCAN+rVV10 in VASP. The learned potential PET-MAD ranked its faces and endings, and with D3 chose the arrangement, and but for magnetic metals and some other magnets set the film's thinning and inner displacements and each slab's far face, which DFT holds as they are. r²SCAN+rVV10 in our DFT code (PAW, 480 eV, dipole correction) relaxed up to 6 Å on each side of the interface, and the same atoms of each slab alone, for up to three pairs of endings. The values are those of the pair with the highest work of separation less the cost of its two cuts, which is the potential's less what the bare slabs gain in DFT. Band edges are those of the unstrained bulk crystals in HSE06, plus any spin–orbit shift from r²SCAN in VASP, lined up by the atoms' potentials in each slab's middle, and followed to the interface along any field there.", "check_against_measurements": {"summary": "The barriers were compared with published measurements on 249 pairs, whatever face was measured and with a pair's two barriers related by its measured gap, and were 0.45 eV off for electrons and 0.53 for holes (root mean square), with the largest misses on wide gaps. Their differences between two substrates under one metal beat predicting none, though for electrons only narrowly without the gaps of over 5 eV, but those between two metals on one substrate didn't: they were 0.44 eV off against 0.38, though 70% of those measured at 0.2 eV or more had the right sign. The works were compared with those of 62 pairs, mostly from liquid drops on ceramics or glass and then raised by 28% (the median by which the solid metals' calculated surface energies exceed their liquids' measured surface tensions), and were 0.76 J/m² too high on average, most of all on nitrides, SiC and diamond, and their differences were worse than predicting none (1.04 against 0.54 J/m²). The dipole is unchecked. Where two metals' barriers were calculated to differ by 0.65 eV or more, the measured difference was typically a third of that, so a ranking of metals is the calculation's, and may not hold in real contacts. The 25 electron barriers that were calculated at 0.6 eV or less, with 1.5 eV or more for holes, were 0.5 eV too low on average. About a fifth of the library was added after this comparison: most of its magnets, ordered alloys and semimetals, every crystal of over 24 atoms, and those with Pr, Nd or a noble gas. Eleven electron barriers with those metals, seven of them Cr's, were then 0.77 eV off, or 0.43 without Cr on BN, which was 2.2 eV too low. Three more were stopped unfinished.", "properties": {"electron barrier": {"bar": "missed, with an error in a change of substrate of 0.63 eV, against a bar of 0.40 and 1.31 for predicting no change", "least_change_taken_as_resolved": "0.65 eV"}, "hole barrier": {"bar": "missed, with an error in a change of substrate of 0.80 eV, against a bar of 0.40 and 1.71 for predicting no change", "least_change_taken_as_resolved": "0.8 eV"}}, "failed": {"a barrier's change between two metals on one substrate": "an error of 0.44 eV, against a bar of 0.40 and 0.38 for predicting no change", "work of separation": "an error in a change of 1.04 J/m², against a bar of 0.45 and 0.54 for predicting no change"}}, "known_limit": "Against measurements of liquid metals on crystals with a gap, this method's works of separation did worse than predicting no change. They are those of ideal, clean faces, and can be many times the measured ones, above all on diamond, SiC and nitrides.", "warnings": ["VH₂ is taken to have no magnetic order, and so has no spin here, whether or not r²SCAN would give it a moment.", "Only those faces of Y₂MoO₆ that have small cells were tried, so it may have one of lower energy.", "Nothing tests how far the two crystals would react in time, or whether this interface could be grown. Other faces, endings or oxygen contents can give very different values."], "caution": "Some of these results are doubtful; see the notes after them.", "substrate": {"formula": "Y2MoO6", "space_group": "C2/c", "lattice_lengths_A": [16.307, 10.98, 5.335], "face": "(110)", "cells_in_the_ending": 1, "outer_planes_before_relaxing": "O, MoO at 1.2 Å, O at 1.5 Å, YO at 2.1 Å (the cut goes through a plane of YO₂, and leaves it partly filled, with O)", "on_the_relaxed_bare_face": "each element's outermost atom lies at a depth of 0.0 Å for O, 1.4 Å for Mo and 2.4 Å for Y", "hse06_gap_eV": 3.33, "r2scan_rvv10_gap_without_spin_orbit_coupling_eV": 2.3, "spin_orbit_coupling_included": true, "bare_ionisation_energy_eV": 7.86, "bare_electron_affinity_eV": 4.53}, "film": {"formula": "VH2", "space_group": "Fm-3m", "lattice_lengths_A": [4.182, 4.182, 4.182], "face": "(111)", "cells_in_the_ending": 1, "outer_planes_before_relaxing": "H, V at 0.6 Å, H at 1.2 Å, H at 2.4 Å", "on_the_relaxed_bare_face": "each element's outermost atom lies at a depth of 0.0 Å for H and 0.9 Å for V", "note": "The lattice lengths are the unstrained crystal's, and the bare levels the strained film's.", "bare_work_function_eV": 4.56}, "fit": "14 cells of VH₂(111) on 2 of Y₂MoO₆(110), with [2-1-1] along [1-10], in 101.3 Å² and 384 atoms; the film is strained by +0.1% and −4.6% in the plane and +1.3% along its normal", "values": {"electron_barrier_eV": 0.35, "hole_barrier_eV": 2.98, "work_of_separation_J_per_m2": 0.4, "shortest_distance_across_A": 2.0, "interface_dipole_eV": -0.32}, "standard_errors": {"electron_barrier_eV": 0.2, "hole_barrier_eV": 0.2, "interface_dipole_eV": 0.2}, "definitions": {"electron_barrier_eV": "The substrate's conduction edge less the Fermi level.", "hole_barrier_eV": "The Fermi level less the substrate's valence edge.", "work_of_separation_J_per_m2": "The energy to part the interface into two relaxed slabs, with the film still strained.", "shortest_distance_across_A": "The shortest distance between an atom of the substrate and one of the film.", "interface_dipole_eV": "How far joining raises the film's levels against the substrate's, from where a common vacuum level puts them.", "standard_errors": "Rough allowances for tied endings, a field in a slab, charge in r²SCAN's bands or a semimetal's gap on the k-mesh. They aren't statistical, and leave out the method's own error."}, "search": ["the learned potential PET-MAD, with D3's dispersion, relaxed 32 placings of 2 pairs of endings, and has a work of separation of 0.51 J/m² for this one", "Y₂MoO₆ ends, before relaxing and in one cell of its face, in O, MoO at 1.2 Å, O at 1.5 Å, YO at 2.1 Å (the cut goes through a plane of YO₂, and leaves it partly filled, with O)", "VH₂ ends, before relaxing and in one cell of its face, in H, V at 0.6 Å, H at 1.2 Å, H at 2.4 Å"], "other_endings": ["in the same DFT with Y₂MoO₆ ending in O, O₂ at 1.3 Å, Mo at 1.5 Å, YO₂ at 2.7 Å (the cut goes through a plane of YO₂, and leaves it partly filled, with O), which ranks 0.05 J/m² behind: electron barrier 0.28 eV, hole barrier 3.05 eV, dipole −1.13 eV and work of separation 0.35 J/m², with a bare ionisation energy of 8.75 eV for Y₂MoO₆ and V–O nearest across (its joined cell's furthest atom, of O, moved 1.83 Å; less sure, for charge in r²SCAN's own bands and a rearranged joined cell)"], "bonding": "shortest distance across 2.00 Å (V–O, the film's atom first); contacts within 1.17 times their covalent radii and 0.7 Å of both atoms' shortest: V–O 2.0 per nm² at 2.00–2.02 Å", "structure": {"cell_A": [[-2.553, 9.493, 0.0], [-10.67, 0.0, 0.0], [0.0, 0.0, 53.76]], "symbols": "O Mo O O O Y O O Y O Mo O O O Y O O Y Y O O Y O O O Mo O Y O O Y O O O O Mo Mo O O O O Y O O Y O Mo O O O Y O O Y Y O O Y O O O Mo O Y O O Y O O O O Mo Mo O O O O Y O O Y O Mo O O O Y O O Y Y O O Y O O O Mo O Y O O Y O O O Mo O O Mo O O O Y O O Y O Mo O O O Y O O Y Y O O Y O O O Mo O Y O O Y O O O O Mo Mo O O O O Y O O Y O Mo O O O Y O O Y Y O O Y O O O Mo O Y O O Y O O O O Mo Mo O O O O Y O O Y O Mo O O O Y O O Y Y O O Y O O O Mo O Y O O Y O O O Mo O H V H H V H H V H H V H H V H H V H H V H H V H H V H H V H H V H H V H H V H H V H H V H H V H H V H H V H H V H H V H H V H H V H H V H H V H H V H H V H H V H H V H H V H H V H H V H H V H H V H H V H H V H H V H H V H H V H H V H H V H H V H H V H H V H H V H H V H H V H H V H H V H H V H H V H H V H H V H H V H H V H H V H H V H", "substrate_atoms": 216, "positions_from_the_learned_potential_A": [[-6.07, 0.04, 7.33], [-1.68, 0.22, 8.71], [-5.58, 8.56, 8.6], [-2.18, 1.96, 8.84], [-4.86, 2.31, 9.45], [-1.35, 3.81, 9.78], [-3.21, 9.16, 10.13], [-2.25, 5.72, 10.04], [-6.76, 7.72, 10.36], [-3.25, 0.47, 11.0], [-4.11, 2.05, 11.0], [-2.76, 3.23, 11.38], [-5.28, 3.98, 11.39], [-5.2, 7.28, 11.82], [-3.73, 5.59, 11.94], [-2.54, 7.54, 12.31], [-5.33, 1.56, 12.25], [-4.0, 9.14, 12.41], [-0.94, 3.43, 13.4], [-2.46, 1.56, 13.5], [-2.38, 5.01, 13.58], [-6.44, 6.96, 13.88], [-5.04, 5.25, 13.88], [-5.04, 8.71, 14.37], [-7.62, 9.39, 14.47], [-3.67, 1.02, 14.74], [-4.48, 2.62, 14.82], [-3.61, 4.89, 15.46], [-2.5, 6.86, 15.68], [-1.82, 3.26, 15.73], [-3.77, 8.6, 16.18], [-5.26, 6.72, 16.36], [-3.03, 0.78, 16.39], [-0.36, 1.17, 16.95], [-5.11, 4.16, 17.17], [-1.0, 2.81, 17.27], [-6.66, 6.61, 17.5], [-2.55, 5.26, 17.6], [-7.3, 8.25, 17.82], [-4.63, 8.65, 18.38], [-2.4, 2.7, 18.41], [-3.89, 0.82, 18.6], [-5.84, 6.16, 19.04], [-5.15, 2.56, 19.1], [-4.05, 4.54, 19.31], [-3.18, 6.81, 19.95], [-3.99, 8.41, 20.03], [-0.04, 0.03, 20.31], [-2.62, 0.72, 20.4], [-2.6, 4.18, 20.88], [-1.22, 2.46, 20.9], [-5.27, 4.42, 21.21], [-5.22, 7.86, 21.27], [-6.72, 6.01, 21.39], [-3.72, 0.27, 22.34], [-2.44, 7.91, 22.46], [-5.17, 1.87, 22.52], [-3.89, 3.83, 22.83], [-2.5, 2.1, 22.85], [-2.49, 5.56, 23.33], [-5.07, 6.25, 23.42], [-3.67, 7.37, 23.69], [-4.48, 8.97, 23.78], [-1.05, 1.75, 24.42], [-5.29, 3.72, 24.63], [-4.6, 0.12, 24.69], [-6.55, 5.46, 25.13], [-2.71, 3.58, 25.31], [-3.03, 7.13, 25.35], [-5.69, 7.52, 25.91], [-2.56, 1.02, 26.12], [-6.33, 9.16, 26.23], [-4.11, 3.47, 26.46], [-5.33, 2.12, 26.56], [-4.75, 5.11, 26.78], [-2.08, 5.51, 27.34], [-7.73, 9.05, 27.37], [-3.89, 7.18, 27.55], [-3.29, 3.02, 28.0], [-5.15, 8.91, 28.05], [-1.5, 1.39, 28.27], [-5.96, 3.66, 28.91], [-1.44, 5.27, 28.99], [-5.37, 6.38, 29.26], [-2.62, 7.07, 29.36], [-5.41, 1.04, 29.88], [-6.57, 8.83, 29.81], [-2.74, 1.29, 30.17], [-2.64, 4.72, 30.26], [-4.17, 2.88, 30.31], [-3.7, 6.64, 31.25], [-5.16, 4.74, 31.49], [-5.18, 8.24, 31.43], [-1.41, 0.7, 31.78], [-2.51, 8.49, 31.9], [-5.18, 2.32, 32.38], [-2.4, 3.05, 32.44], [-6.35, 4.2, 32.73], [-1.94, 5.77, 32.8], [-6.3, 8.06, 33.33], [-2.96, 0.55, 33.75], [-4.45, 6.65, 33.54], [-3.81, 2.47, 34.03], [-5.62, 4.02, 34.3], [-3.06, 4.45, 35.05], [-2.01, 7.23, 35.13], [-3.43, 6.19, 34.95], [-4.42, 6.72, 36.29], [-0.73, 0.04, 7.33], [-7.01, 0.22, 8.71], [-10.91, 8.56, 8.6], [-7.52, 1.96, 8.84], [-10.19, 2.31, 9.45], [-6.69, 3.81, 9.78], [-8.55, 9.16, 10.13], [-7.59, 5.72, 10.04], [-12.1, 7.72, 10.36], [-8.58, 0.47, 11.0], [-9.45, 2.05, 11.0], [-8.09, 3.23, 11.38], [-10.62, 3.98, 11.39], [-10.53, 7.28, 11.82], [-9.06, 5.59, 11.94], [-7.88, 7.54, 12.31], [-10.66, 1.56, 12.25], [-9.34, 9.14, 12.41], [-6.27, 3.43, 13.4], [-7.79, 1.56, 13.5], [-7.72, 5.01, 13.58], [-11.77, 6.96, 13.88], [-10.37, 5.25, 13.88], [-10.37, 8.71, 14.37], [-12.95, 9.39, 14.47], [-9.0, 1.02, 14.74], [-9.82, 2.62, 14.82], [-8.94, 4.89, 15.46], [-7.84, 6.86, 15.68], [-7.15, 3.26, 15.73], [-9.11, 8.6, 16.18], [-10.59, 6.72, 16.36], [-8.36, 0.78, 16.39], [-5.69, 1.17, 16.95], [-10.44, 4.16, 17.17], [-6.33, 2.81, 17.27], [-11.99, 6.61, 17.5], [-7.89, 5.26, 17.6], [-12.63, 8.25, 17.82], [-9.97, 8.65, 18.38], [-7.73, 2.7, 18.41], [-9.22, 0.82, 18.6], [-11.18, 6.16, 19.04], [-10.49, 2.56, 19.1], [-9.39, 4.54, 19.31], [-8.51, 6.81, 19.95], [-9.33, 8.41, 20.03], [-5.37, 0.03, 20.31], [-7.95, 0.72, 20.4], [-7.94, 4.18, 20.88], [-6.55, 2.46, 20.9], [-10.6, 4.42, 21.21], [-10.55, 7.86, 21.27], [-12.06, 6.01, 21.39], [-9.06, 0.27, 22.34], [-7.78, 7.91, 22.46], [-10.51, 1.87, 22.52], [-9.22, 3.83, 22.83], [-7.84, 2.1, 22.85], [-7.82, 5.56, 23.33], [-10.4, 6.25, 23.42], [-9.0, 7.37, 23.69], [-9.82, 8.97, 23.78], [-6.39, 1.75, 24.42], [-10.62, 3.72, 24.63], [-9.93, 0.12, 24.69], [-11.89, 5.46, 25.13], [-8.04, 3.58, 25.31], [-8.36, 7.13, 25.35], [-11.03, 7.52, 25.91], [-7.89, 1.02, 26.12], [-11.67, 9.16, 26.23], [-9.44, 3.47, 26.46], [-10.67, 2.12, 26.56], [-10.08, 5.11, 26.78], [-7.41, 5.51, 27.34], [-13.07, 9.05, 27.37], [-9.22, 7.18, 27.55], [-8.63, 3.02, 28.0], [-10.49, 8.91, 28.05], [-6.83, 1.39, 28.27], [-11.29, 3.66, 28.91], [-6.77, 5.27, 28.99], [-10.71, 6.38, 29.26], [-7.95, 7.07, 29.36], [-10.76, 1.04, 29.88], [-11.91, 8.83, 29.79], [-8.08, 1.28, 30.16], [-7.97, 4.71, 30.25], [-9.51, 2.87, 30.29], [-9.02, 6.63, 31.25], [-10.5, 4.73, 31.47], [-10.48, 8.24, 31.38], [-6.72, 0.71, 31.77], [-7.85, 8.48, 31.93], [-10.53, 2.31, 32.35], [-7.72, 3.02, 32.4], [-11.68, 4.22, 32.72], [-7.27, 5.77, 32.79], [-11.58, 8.06, 33.26], [-8.21, 0.52, 33.71], [-9.84, 6.54, 33.53], [-9.15, 2.38, 33.98], [-10.96, 3.98, 34.3], [-8.3, 4.24, 34.93], [-7.55, 7.07, 35.17], [-8.87, 5.93, 34.93], [-9.95, 6.0, 36.3], [-1.54, 1.89, 46.43], [-3.17, 2.34, 45.62], [-1.92, 3.45, 45.04], [-3.16, 2.33, 43.86], [-1.92, 3.44, 43.22], [-1.47, 1.84, 42.59], [-1.92, 3.44, 41.42], [-1.48, 1.85, 40.79], [-3.1, 2.27, 40.14], [-1.5, 1.85, 38.98], [-3.11, 2.24, 38.36], [-1.86, 3.34, 37.54], [-12.69, 9.35, 46.43], [-1.1, 0.3, 45.62], [-10.52, 1.41, 45.04], [-1.09, 0.29, 43.86], [-10.52, 1.41, 43.22], [-12.62, 9.3, 42.59], [-10.53, 1.41, 41.42], [-12.63, 9.31, 40.78], [-1.03, 0.25, 40.12], [-12.63, 9.34, 38.96], [-1.02, 0.3, 38.36], [-10.46, 1.38, 37.45], [-10.62, 7.32, 46.43], [-12.25, 7.76, 45.62], [-11.0, 8.87, 45.04], [-12.24, 7.75, 43.86], [-11.0, 8.86, 43.22], [-10.55, 7.27, 42.59], [-11.01, 8.86, 41.41], [-10.57, 7.26, 40.76], [-12.19, 7.71, 40.13], [-10.53, 7.31, 38.93], [-12.18, 7.72, 38.38], [-10.93, 8.87, 37.61], [-2.81, 6.64, 46.43], [-4.45, 7.08, 45.62], [-3.2, 8.19, 45.04], [-4.44, 7.07, 43.86], [-3.2, 8.19, 43.22], [-2.75, 6.59, 42.59], [-3.2, 8.19, 41.41], [-2.77, 6.6, 40.76], [-4.38, 7.03, 40.1], [-2.76, 6.55, 38.94], [-4.37, 6.98, 38.24], [-3.12, 8.21, 37.62], [-11.41, 4.6, 46.43], [-2.38, 5.05, 45.62], [-11.8, 6.16, 45.04], [-2.37, 5.04, 43.86], [-11.79, 6.15, 43.22], [-11.35, 4.56, 42.59], [-11.81, 6.16, 41.41], [-11.35, 4.56, 40.77], [-2.31, 4.98, 40.17], [-11.28, 4.54, 38.95], [-2.28, 4.88, 38.44], [-11.84, 6.08, 37.67], [-9.34, 2.57, 46.43], [-10.98, 3.01, 45.62], [-9.73, 4.12, 45.04], [-10.97, 3.01, 43.86], [-9.72, 4.12, 43.22], [-9.28, 2.52, 42.59], [-9.73, 4.12, 41.41], [-9.29, 2.53, 40.78], [-10.91, 2.96, 40.13], [-9.3, 2.54, 38.98], [-10.91, 2.9, 38.37], [-9.7, 4.01, 37.59], [-7.27, 0.53, 46.43], [-8.9, 0.98, 45.62], [-7.65, 2.09, 45.04], [-8.9, 0.97, 43.86], [-7.65, 2.08, 43.22], [-7.21, 0.49, 42.59], [-7.67, 2.1, 41.42], [-7.22, 0.5, 40.79], [-8.84, 0.93, 40.13], [-7.24, 0.58, 38.99], [-8.85, 0.96, 38.37], [-7.63, 2.04, 37.51], [-7.75, 7.99, 46.43], [-9.39, 8.44, 45.62], [-5.58, 0.06, 45.04], [-9.38, 8.43, 43.86], [-5.58, 0.05, 43.22], [-7.69, 7.95, 42.59], [-5.59, 0.06, 41.42], [-7.69, 7.96, 40.8], [-9.32, 8.4, 40.17], [-7.66, 8.01, 39.01], [-9.28, 8.5, 38.44], [-5.5, 0.04, 37.55], [-8.55, 5.28, 46.43], [-10.18, 5.73, 45.62], [-8.93, 6.84, 45.04], [-10.17, 5.72, 43.86], [-8.93, 6.83, 43.22], [-8.48, 5.23, 42.59], [-8.94, 6.84, 41.41], [-8.51, 5.24, 40.76], [-10.12, 5.67, 40.1], [-8.5, 5.24, 38.93], [-10.1, 5.71, 38.23], [-8.76, 6.94, 37.8], [-6.47, 3.25, 46.43], [-8.11, 3.69, 45.62], [-6.86, 4.8, 45.04], [-8.1, 3.68, 43.86], [-6.86, 4.8, 43.22], [-6.41, 3.2, 42.59], [-6.87, 4.81, 41.41], [-6.43, 3.21, 40.79], [-8.05, 3.64, 40.12], [-6.48, 3.16, 38.99], [-8.05, 3.63, 38.35], [-6.79, 4.76, 37.62], [-4.4, 1.21, 46.43], [-6.04, 1.66, 45.62], [-4.79, 2.77, 45.04], [-6.03, 1.65, 43.86], [-4.79, 2.76, 43.22], [-4.34, 1.16, 42.59], [-4.81, 2.77, 41.42], [-4.36, 1.18, 40.79], [-5.98, 1.61, 40.14], [-4.38, 1.21, 38.98], [-5.97, 1.61, 38.35], [-4.73, 2.67, 37.45], [-4.88, 8.67, 46.43], [-6.52, 9.12, 45.62], [-2.72, 0.73, 45.04], [-6.51, 9.11, 43.86], [-2.71, 0.73, 43.22], [-4.82, 8.62, 42.59], [-2.72, 0.73, 41.42], [-4.82, 8.62, 40.76], [-6.45, 9.07, 40.15], [-4.8, 8.62, 38.93], [-6.42, 9.13, 38.4], [-2.65, 0.69, 37.49], [-5.68, 5.96, 46.43], [-7.31, 6.4, 45.62], [-6.06, 7.51, 45.04], [-7.31, 6.4, 43.86], [-6.06, 7.51, 43.22], [-5.62, 5.91, 42.59], [-6.06, 7.52, 41.42], [-5.61, 5.93, 40.77], [-7.24, 6.36, 40.17], [-5.58, 5.85, 38.95], [-7.21, 6.36, 38.44], [-6.07, 7.54, 37.67], [-3.61, 3.93, 46.43], [-5.24, 4.37, 45.62], [-3.99, 5.48, 45.04], [-5.24, 4.36, 43.86], [-3.99, 5.47, 43.22], [-3.54, 3.88, 42.59], [-3.99, 5.48, 41.41], [-3.56, 3.87, 40.81], [-5.18, 4.31, 40.16], [-3.57, 3.8, 39.01], [-5.19, 4.19, 38.41], [-3.9, 5.25, 37.78]], "relaxed_positions_A": [[-6.07, 0.04, 7.33], [-1.68, 0.22, 8.71], [-5.58, 8.56, 8.6], [-2.18, 1.96, 8.84], [-4.86, 2.31, 9.45], [-1.35, 3.81, 9.78], [-3.21, 9.16, 10.13], [-2.25, 5.72, 10.04], [-6.76, 7.72, 10.36], [-3.25, 0.47, 11.0], [-4.11, 2.05, 11.0], [-2.76, 3.23, 11.38], [-5.28, 3.98, 11.39], [-5.2, 7.28, 11.82], [-3.73, 5.59, 11.94], [-2.54, 7.54, 12.31], [-5.33, 1.56, 12.25], [-4.0, 9.14, 12.41], [-0.94, 3.43, 13.4], [-2.46, 1.56, 13.5], [-2.38, 5.01, 13.58], [-6.44, 6.96, 13.88], [-5.04, 5.25, 13.88], [-5.04, 8.71, 14.37], [-7.62, 9.39, 14.47], [-3.67, 1.02, 14.74], [-4.48, 2.62, 14.82], [-3.61, 4.89, 15.46], [-2.5, 6.86, 15.68], [-1.82, 3.26, 15.73], [-3.77, 8.6, 16.18], [-5.26, 6.72, 16.36], [-3.03, 0.78, 16.39], [-0.36, 1.17, 16.95], [-5.11, 4.16, 17.17], [-1.0, 2.81, 17.27], [-6.66, 6.61, 17.5], [-2.55, 5.26, 17.6], [-7.3, 8.25, 17.82], [-4.63, 8.65, 18.38], [-2.4, 2.7, 18.41], [-3.89, 0.82, 18.6], [-5.84, 6.16, 19.04], [-5.15, 2.56, 19.1], [-4.05, 4.54, 19.31], [-3.18, 6.81, 19.95], [-3.99, 8.41, 20.03], [-0.04, 0.03, 20.31], [-2.62, 0.72, 20.4], [-2.6, 4.18, 20.88], [-1.22, 2.46, 20.9], [-5.27, 4.42, 21.21], [-5.22, 7.86, 21.27], [-6.72, 6.01, 21.39], [-3.72, 0.27, 22.34], [-2.44, 7.91, 22.46], [-5.17, 1.87, 22.52], [-3.89, 3.83, 22.83], [-2.5, 2.1, 22.85], [-2.49, 5.56, 23.33], [-5.07, 6.25, 23.42], [-3.67, 7.37, 23.69], [-4.48, 8.97, 23.78], [-1.05, 1.75, 24.42], [-5.29, 3.72, 24.63], [-4.6, 0.12, 24.69], [-6.55, 5.46, 25.13], [-2.71, 3.58, 25.31], [-3.03, 7.13, 25.35], [-5.69, 7.52, 25.91], [-2.56, 1.02, 26.12], [-6.33, 9.16, 26.23], [-4.11, 3.47, 26.46], [-5.33, 2.12, 26.56], [-4.75, 5.11, 26.78], [-2.08, 5.51, 27.34], [-7.73, 9.05, 27.37], [-3.89, 7.18, 27.55], [-3.29, 3.02, 28.0], [-5.15, 8.91, 28.05], [-1.5, 1.39, 28.27], [-5.96, 3.66, 28.91], [-1.44, 5.27, 28.99], [-5.37, 6.38, 29.26], [-2.62, 7.07, 29.36], [-5.42, 1.05, 29.87], [-6.58, 8.83, 29.83], [-2.75, 1.29, 30.16], [-2.66, 4.72, 30.23], [-4.19, 2.87, 30.36], [-3.7, 6.63, 31.26], [-5.18, 4.73, 31.49], [-5.17, 8.24, 31.42], [-1.42, 0.7, 31.8], [-2.5, 8.49, 31.88], [-5.19, 2.32, 32.4], [-2.41, 3.06, 32.43], [-6.39, 4.21, 32.74], [-1.94, 5.79, 32.76], [-6.29, 8.07, 33.34], [-2.92, 0.56, 33.68], [-4.46, 6.65, 33.5], [-3.82, 2.47, 34.06], [-5.63, 4.02, 34.29], [-3.05, 4.44, 35.01], [-2.03, 7.27, 35.08], [-3.43, 6.19, 34.92], [-4.44, 6.69, 36.25], [-0.73, 0.04, 7.33], [-7.01, 0.22, 8.71], [-10.91, 8.56, 8.6], [-7.52, 1.96, 8.84], [-10.19, 2.31, 9.45], [-6.69, 3.81, 9.78], [-8.55, 9.16, 10.13], [-7.59, 5.72, 10.04], [-12.1, 7.72, 10.36], [-8.58, 0.47, 11.0], [-9.45, 2.05, 11.0], [-8.09, 3.23, 11.38], [-10.62, 3.98, 11.39], [-10.53, 7.28, 11.82], [-9.06, 5.59, 11.94], [-7.88, 7.54, 12.31], [-10.66, 1.56, 12.25], [-9.34, 9.14, 12.41], [-6.27, 3.43, 13.4], [-7.79, 1.56, 13.5], [-7.72, 5.01, 13.58], [-11.77, 6.96, 13.88], [-10.37, 5.25, 13.88], [-10.37, 8.71, 14.37], [-12.95, 9.39, 14.47], [-9.0, 1.02, 14.74], [-9.82, 2.62, 14.82], [-8.94, 4.89, 15.46], [-7.84, 6.86, 15.68], [-7.15, 3.26, 15.73], [-9.11, 8.6, 16.18], [-10.59, 6.72, 16.36], [-8.36, 0.78, 16.39], [-5.69, 1.17, 16.95], [-10.44, 4.16, 17.17], [-6.33, 2.81, 17.27], [-11.99, 6.61, 17.5], [-7.89, 5.26, 17.6], [-12.63, 8.25, 17.82], [-9.97, 8.65, 18.38], [-7.73, 2.7, 18.41], [-9.22, 0.82, 18.6], [-11.18, 6.16, 19.04], [-10.49, 2.56, 19.1], [-9.39, 4.54, 19.31], [-8.51, 6.81, 19.95], [-9.33, 8.41, 20.03], [-5.37, 0.03, 20.31], [-7.95, 0.72, 20.4], [-7.94, 4.18, 20.88], [-6.55, 2.46, 20.9], [-10.6, 4.42, 21.21], [-10.55, 7.86, 21.27], [-12.06, 6.01, 21.39], [-9.06, 0.27, 22.34], [-7.78, 7.91, 22.46], [-10.51, 1.87, 22.52], [-9.22, 3.83, 22.83], [-7.84, 2.1, 22.85], [-7.82, 5.56, 23.33], [-10.4, 6.25, 23.42], [-9.0, 7.37, 23.69], [-9.82, 8.97, 23.78], [-6.39, 1.75, 24.42], [-10.62, 3.72, 24.63], [-9.93, 0.12, 24.69], [-11.89, 5.46, 25.13], [-8.04, 3.58, 25.31], [-8.36, 7.13, 25.35], [-11.03, 7.52, 25.91], [-7.89, 1.02, 26.12], [-11.67, 9.16, 26.23], [-9.44, 3.47, 26.46], [-10.67, 2.12, 26.56], [-10.08, 5.11, 26.78], [-7.41, 5.51, 27.34], [-13.07, 9.05, 27.37], [-9.22, 7.18, 27.55], [-8.63, 3.02, 28.0], [-10.49, 8.91, 28.05], [-6.83, 1.39, 28.27], [-11.29, 3.66, 28.91], [-6.77, 5.27, 28.99], [-10.71, 6.38, 29.26], [-7.95, 7.07, 29.36], [-10.76, 1.05, 29.87], [-11.92, 8.83, 29.82], [-8.08, 1.28, 30.14], [-8.0, 4.72, 30.23], [-9.52, 2.86, 30.34], [-9.02, 6.62, 31.26], [-10.49, 4.72, 31.46], [-10.47, 8.24, 31.37], [-6.73, 0.72, 31.79], [-7.84, 8.49, 31.91], [-10.54, 2.31, 32.37], [-7.74, 3.02, 32.39], [-11.69, 4.23, 32.72], [-7.29, 5.79, 32.78], [-11.57, 8.06, 33.27], [-8.2, 0.53, 33.64], [-9.83, 6.57, 33.48], [-9.16, 2.38, 34.02], [-10.97, 4.01, 34.29], [-8.26, 4.25, 34.83], [-7.53, 7.14, 35.14], [-8.81, 5.96, 34.86], [-9.89, 6.01, 36.22], [-1.5, 1.86, 46.46], [-3.13, 2.3, 45.64], [-1.88, 3.41, 45.06], [-3.12, 2.3, 43.88], [-1.88, 3.41, 43.24], [-1.43, 1.81, 42.61], [-1.88, 3.42, 41.44], [-1.45, 1.83, 40.79], [-3.07, 2.25, 40.14], [-1.47, 1.85, 38.97], [-3.07, 2.26, 38.36], [-1.83, 3.36, 37.5], [-12.65, 9.32, 46.46], [-1.06, 0.27, 45.64], [-10.48, 1.38, 45.06], [-1.05, 0.26, 43.88], [-10.48, 1.37, 43.24], [-12.58, 9.27, 42.61], [-10.49, 1.39, 41.43], [-12.6, 9.29, 40.79], [-1.01, 0.23, 40.14], [-12.64, 9.33, 38.96], [-1.04, 0.25, 38.37], [-10.47, 1.35, 37.44], [-10.58, 7.28, 46.46], [-12.21, 7.73, 45.64], [-10.96, 8.84, 45.06], [-12.2, 7.72, 43.88], [-10.96, 8.83, 43.24], [-10.51, 7.24, 42.61], [-10.98, 8.84, 41.43], [-10.54, 7.24, 40.78], [-12.16, 7.69, 40.14], [-10.54, 7.29, 38.93], [-12.18, 7.71, 38.39], [-10.94, 8.84, 37.51], [-2.77, 6.61, 46.46], [-4.41, 7.05, 45.64], [-3.16, 8.16, 45.06], [-4.4, 7.04, 43.88], [-3.15, 8.15, 43.24], [-2.71, 6.56, 42.61], [-3.17, 8.17, 41.43], [-2.74, 6.58, 40.78], [-4.35, 7.01, 40.1], [-2.75, 6.56, 38.94], [-4.37, 6.99, 38.25], [-3.1, 8.19, 37.56], [-11.37, 4.57, 46.46], [-2.34, 5.02, 45.64], [-11.76, 6.13, 45.06], [-2.33, 5.01, 43.88], [-11.75, 6.12, 43.24], [-11.31, 4.52, 42.61], [-11.78, 6.13, 41.43], [-11.32, 4.54, 40.78], [-2.28, 4.97, 40.18], [-11.25, 4.55, 38.93], [-2.24, 4.91, 38.45], [-11.83, 6.1, 37.57], [-9.3, 2.54, 46.46], [-10.93, 2.98, 45.64], [-9.68, 4.09, 45.06], [-10.93, 2.97, 43.88], [-9.68, 4.09, 43.24], [-9.24, 2.49, 42.61], [-9.7, 4.1, 41.42], [-9.26, 2.51, 40.79], [-10.87, 2.94, 40.13], [-9.26, 2.53, 38.96], [-10.87, 2.92, 38.35], [-9.65, 4.01, 37.51], [-7.23, 0.5, 46.46], [-8.86, 0.95, 45.64], [-7.61, 2.06, 45.06], [-8.86, 0.94, 43.88], [-7.61, 2.05, 43.24], [-7.16, 0.45, 42.61], [-7.63, 2.07, 41.42], [-7.19, 0.47, 40.78], [-8.82, 0.91, 40.12], [-7.25, 0.58, 38.98], [-8.86, 0.94, 38.33], [-7.59, 2.04, 37.46], [-7.71, 7.96, 46.46], [-9.34, 8.41, 45.64], [-5.54, 0.02, 45.06], [-9.34, 8.4, 43.88], [-5.54, 0.02, 43.24], [-7.65, 7.91, 42.61], [-5.57, 0.05, 41.44], [-7.66, 7.94, 40.82], [-9.29, 8.37, 40.18], [-7.68, 7.98, 39.02], [-9.3, 8.49, 38.44], [-5.51, 0.02, 37.5], [-8.5, 5.25, 46.46], [-10.14, 5.69, 45.64], [-8.89, 6.8, 45.06], [-10.13, 5.69, 43.88], [-8.89, 6.8, 43.24], [-8.44, 5.2, 42.61], [-8.91, 6.81, 41.43], [-8.47, 5.22, 40.77], [-10.08, 5.66, 40.08], [-8.49, 5.24, 38.93], [-10.08, 5.72, 38.2], [-8.74, 6.94, 37.75], [-6.43, 3.21, 46.46], [-8.07, 3.66, 45.64], [-6.82, 4.77, 45.06], [-8.06, 3.65, 43.88], [-6.81, 4.76, 43.24], [-6.37, 3.17, 42.61], [-6.84, 4.79, 41.43], [-6.39, 3.19, 40.78], [-8.02, 3.62, 40.12], [-6.45, 3.17, 38.97], [-8.02, 3.64, 38.35], [-6.77, 4.77, 37.53], [-4.36, 1.18, 46.46], [-6.0, 1.63, 45.64], [-4.75, 2.74, 45.06], [-5.99, 1.62, 43.88], [-4.74, 2.73, 43.24], [-4.3, 1.13, 42.61], [-4.77, 2.74, 41.43], [-4.32, 1.15, 40.79], [-5.94, 1.59, 40.13], [-4.35, 1.21, 38.97], [-5.96, 1.6, 38.35], [-4.7, 2.7, 37.46], [-4.84, 8.64, 46.46], [-6.48, 9.08, 45.64], [-2.68, 0.7, 45.06], [-6.47, 9.08, 43.88], [-2.67, 0.7, 43.24], [-4.78, 8.59, 42.61], [-2.69, 0.71, 41.43], [-4.8, 8.61, 40.78], [-6.42, 9.05, 40.15], [-4.83, 8.6, 38.93], [-6.45, 9.1, 38.4], [-2.66, 0.68, 37.47], [-5.64, 5.93, 46.46], [-7.27, 6.37, 45.64], [-6.02, 7.48, 45.06], [-7.27, 6.36, 43.88], [-6.02, 7.48, 43.24], [-5.57, 5.88, 42.61], [-6.03, 7.49, 41.43], [-5.59, 5.9, 40.78], [-7.22, 6.34, 40.19], [-5.57, 5.87, 38.95], [-7.19, 6.35, 38.46], [-6.08, 7.52, 37.61], [-3.57, 3.89, 46.46], [-5.2, 4.34, 45.64], [-3.95, 5.45, 45.06], [-5.19, 4.33, 43.88], [-3.95, 5.44, 43.24], [-3.5, 3.85, 42.61], [-3.96, 5.45, 41.43], [-3.51, 3.85, 40.81], [-5.13, 4.29, 40.17], [-3.54, 3.83, 39.01], [-5.18, 4.22, 38.42], [-3.86, 5.26, 37.75]], "largest_force_eV_per_A": 0.108}, "notes_on_the_results": {"warnings": ["Y₂MoO₆'s bare levels, and so the dipole, are those of its partly filled plane, and may be far from a real surface's. So may the line-up, where the crystals hardly bond.", "The Fermi level has reached r²SCAN's own conduction band, whose carriers hold it back, so the barriers are less sure. The edges are read just behind the relaxed atoms."]}, "run_times": ["structure search with the learned potential PET-MAD and D3 (384 atoms): 1,189 s on 16 vCPUs (AMD EPYC).", "r²SCAN+rVV10 potentials and edges of a bulk crystal in our DFT code (36 atoms): 29 s on 16 vCPUs (Intel Xeon).", "HSE06 band edges of a bulk crystal in our DFT code (36 atoms): 14 s on 60 vCPUs (AMD EPYC).", "r²SCAN+rVV10 relaxation of a slab in our DFT code, 5 runs (168 to 384 atoms): 231 to 2,738 s each on 16 vCPUs (Intel Xeon).", "r²SCAN+rVV10 single point of a slab in our DFT code, 4 runs (216 to 384 atoms): 232 to 779 s each on 60 vCPUs (AMD EPYC, Intel Xeon).", "r²SCAN+rVV10 single point of a slab in our DFT code (168 atoms): 108 s on 16 vCPUs (Intel Xeon)."]}